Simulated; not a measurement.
{"formula": "Pb(H2SO4)(HSO4)2", "space_group": "P-1", "property": "orbital make-up of the electronic states", "method": {"name": "r²SCAN+rVV10, with Löwdin's projections of the states", "program": "our DFT code", "known_error": "In our tests on 61 crystals, our DFT code and VASP agreed within 0.05 eV on a centre and 1 point on a share nine times in ten, but another choice of orbitals often changes a share by 10 to 60% of itself, and typically moves a centre by 0.1 eV, or by 0.3 for an early metal's d and 0.7 for a metal's p."}, "notes": ["Our DFT code projects the states on free atoms' orbitals, made orthogonal by Löwdin's method, and our own script averages over energy, so counts and shares are approximate.", "A shell's centre is the mean energy of the middle 80% of its filled states, over all its element's atoms, and its marks are the means around their 10% and 90% points. Its count includes its share of the bonds, so a formally empty shell has one too.", "Energies are from the valence-band top, and states are counted down to −12 eV, or −17 for Pb 6s. A shell may have gaps between its marks, so its centre is a mean and needn't be a level. Weight in a distant band can pull a mark far out, and the centre too.", "The shares of the highest filled and the lowest empty state are means over any states that are degenerate with them. Those within 0.3 eV can differ, since a flatter band nearby can outweigh that state.", "The rest of the states lies in shells that aren't named, such as most elements' outer s, or in no orbital, as between the atoms.", "These states are calculated without spin–orbit coupling, which would split Pb 6p.", "The remaining notes are on the crystal's structure and ground state.", "The gap in r²SCAN+rVV10 is typically 20 to 30% too narrow, by our tests.", "With spin–orbit coupling a gap in r²SCAN+rVV10 is usually too narrow, so it needn't be nearer the real one than the gap without."], "caution": "Some of these results are doubtful; see the notes after them.", "structure": {"cell": {"a": 6.048, "b": 8.433, "c": 9.925, "alpha": 81.51, "beta": 83.32, "gamma": 70.95}, "sites": [["Pb", "2i", 0.0018, 0.2645, 0.4368], ["H", "2i", 0.017, 0.9724, 0.8692], ["H", "2i", 0.2528, 0.5822, 0.1181], ["H", "2i", 0.4458, 0.2175, 0.6731], ["H", "2i", 0.4961, 0.1543, 0.0754], ["S", "2i", 0.1229, 0.2241, 0.0568], ["S", "2i", 0.3426, 0.9897, 0.685], ["S", "2i", 0.383, 0.5417, 0.3145], ["O", "2i", 0.0119, 0.7167, 0.0607], ["O", "2i", 0.0424, 0.3214, 0.1711], ["O", "2i", 0.1454, 0.0365, 0.1054], ["O", "2i", 0.1635, 0.9717, 0.6065], ["O", "2i", 0.1768, 0.5021, 0.3872], ["O", "2i", 0.2914, 0.9457, 0.8323], ["O", "2i", 0.303, 0.1832, 0.6585], ["O", "2i", 0.3468, 0.7216, 0.3213], ["O", "2i", 0.3763, 0.2107, 0.0057], ["O", "2i", 0.3967, 0.5104, 0.1634], ["O", "2i", 0.3969, 0.5702, 0.6375], ["O", "2i", 0.4175, 0.099, 0.3572]], "relaxed_in": "r²SCAN+rVV10", "starting_structure": "a guess, made by putting other elements into another crystal's structure, and relaxing or resizing it with learned potentials"}, "values": {"filled_shells": {"Pb 6s": {"electrons_per_atom": 1.9, "centre_eV": -4.22, "lower_mark_eV": -8.0, "upper_mark_eV": -0.5}, "Pb 6p": {"electrons_per_atom": 0.8, "centre_eV": -4.74, "lower_mark_eV": -8.2, "upper_mark_eV": -1.6}, "H 1s": {"electrons_per_atom": 0.4, "centre_eV": -8.51, "lower_mark_eV": -10.7, "upper_mark_eV": -4.0}, "S 3p": {"electrons_per_atom": 1.3, "centre_eV": -6.36, "lower_mark_eV": -9.1, "upper_mark_eV": -3.5}, "O 2p": {"electrons_per_atom": 4.9, "centre_eV": -3.08, "lower_mark_eV": -7.7, "upper_mark_eV": -0.5}}, "shares_within_0.3_eV_of_the_valence_band_top_percent": {"O 2p": 91, "Pb 6s": 7, "Pb 6p": 1, "the rest": 1}, "shares_within_0.3_eV_of_the_conduction_band_bottom_percent": {"Pb 6p": 69, "O 2p": 6, "S 3p": 3, "H 1s": 3, "the rest": 20}, "shares_of_the_highest_filled_state_percent": {"O 2p": 82, "Pb 6s": 15, "Pb 6p": 1, "the rest": 2}, "shares_of_the_lowest_empty_state_percent": {"Pb 6p": 68, "H 1s": 5, "O 2p": 5, "S 3p": 1, "the rest": 21}}, "ground_state": {"method": "r²SCAN+rVV10", "program": "our DFT code", "energy_above_hull_meV_per_atom": 5, "magnetic_order": "none"}, "notes_on_the_results": {"notes": ["What a shell has below the lowest energy that is counted, as in the 2s bands of N, O and F, is left out, so its count can be short. That limit may run through a band here, so the marks and centres of H 1s may depend on it."]}, "run_times": {"this_property": ["Our DFT code, r²SCAN+rVV10 single point with density of states (40 atoms, 60 k-points, 420-point k-mesh for the density of states): 2.9 min on 16 vCPUs (Intel Xeon)."]}}